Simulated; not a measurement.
{"series": "Pd clusters on monolayer MoTe₂", "what_changes": "the number of atoms", "about": "These values are gathered from the members' own records, and the series may have further members that aren't given here. A pair of members is compared in the methods that have both. The methods disagree on it if two put it in opposite orders, each by more than any stated margin, and it's otherwise too close to tell if one is within that margin. Signs are counted likewise. A percentage is null where the mean size is within the margin. Agreement between methods doesn't show that they're right.", "quantities": [{"quantity": "binding of the last atom, against a lone adatom, in eV", "methods_and_checks": ["Slab DFT in our DFT code, on the lowest flat and heaped clusters that a search with learned potentials and DFT found. Each semilocal method relaxed those, and any hybrid's or VASP's values are single points. A positive binding is a gain. One that breaks or much stretches a bond of the slab counts as reacted, and is used only where no other was found, or where most clusters react. A cluster is heaped if an atom sits on top of others, or stands over 1.2 Å above one and clearly further from the slab, so an upright one counts. Any other is called flat, and can be tilted, puckered or even three-dimensional. Either may be a saddle. This method missed our own marks against measurements. In r²SCAN+rVV10, dimers' binding on metals had a median error of 47% (0.09 eV; always guessing the measured median gives 34%), too strong in 6 of 14, with the right sign in 10 of 11 changes over 0.1 eV. Lone atoms' binding, nearly all on metals, had a median error of 26% (0.53 eV; always guessing the measured median gives 15%), too strong in 21 of 26, with the right sign in 48 of 62 changes over 0.1 eV. Whether the flat cluster of six is the lower gave the observed wetting in 50 of 59 pairs, and wrongly said 'wets' in 9 and 'does not wet' in 0, while guessing that metals alone are wetted gets 50. No nitride, silica or passivated face was among these. The search can miss a form's lowest cluster, and the slab, its mesh or a sheet's cell can be too small. A search of twice the effort from another seed, on 25 random pairs whose surface mostly stays intact, ended over 0.1 eV lower for 8 of 129 structures and as much higher for 1 (by at most 1.2 eV, or 11% of that one's binding against free atoms). It found 6 forms that the first hadn't, and missed 3. With a denser mesh (and a metal one layer thicker) or a wider sheet, the binding per atom of 12 clusters of four against free atoms moved by at most 0.09 eV (2%). Heaped less flat moved by at most 0.11 eV (10% of its mean size), but for one case whose new search missed the lowest heap, by 2.0 eV."], "members": [{"member": "2 atoms", "note": "Its own record lists doubts.", "r²SCAN+rVV10": -0.19, "PBEsol": -0.19, "rev-vdW-DF2": -0.13, "HSE06+D3(BJ)": -0.28}, {"member": "3 atoms", "note": "A reacted structure lies 0.5 eV lower in r²SCAN+rVV10. Its own record lists doubts.", "r²SCAN+rVV10": 0.52, "PBEsol": 0.59, "rev-vdW-DF2": 0.54}, {"member": "4 atoms", "note": "A reacted structure lies 0.9 eV lower in r²SCAN+rVV10. Its own record lists doubts.", "r²SCAN+rVV10": 0.3, "PBEsol": 0.25, "rev-vdW-DF2": 0.32}, {"member": "5 atoms", "note": "Its own record lists doubts.", "r²SCAN+rVV10": 0.41, "PBEsol": 0.3, "rev-vdW-DF2": 0.37}, {"member": "6 atoms", "note": "Its own record lists doubts.", "r²SCAN+rVV10": 0.36, "PBEsol": 0.49, "rev-vdW-DF2": 0.41}], "agreement": {"margin": 0.05, "all methods": {"on_each_member's_sign": {"agree": 5, "disagree": 0}, "on_each_pair's_order": {"agree": 8, "disagree": 0, "too_close_to_tell": 2}}, "PBEsol against r²SCAN+rVV10": {"on_each_member's_sign": {"agree": 5, "disagree": 0}, "on_each_pair's_order": {"agree": 8, "disagree": 0, "too_close_to_tell": 2}, "mean_difference": 0.008, "mean_absolute_difference_as_percent_of_the_mean_size": 20.2, "mean_absolute_difference_in_changes_between_members_as_percent_of_their_mean_size": 39.2}, "rev-vdW-DF2 against r²SCAN+rVV10": {"on_each_member's_sign": {"agree": 5, "disagree": 0}, "on_each_pair's_order": {"agree": 8, "disagree": 0, "too_close_to_tell": 2}, "mean_difference": 0.022, "mean_absolute_difference_as_percent_of_the_mean_size": 10.7, "mean_absolute_difference_in_changes_between_members_as_percent_of_their_mean_size": 15.0}}}, {"quantity": "energy per atom over the bulk metal, in eV", "methods_and_checks": ["Slab DFT in our DFT code, on the lowest flat and heaped clusters that a search with learned potentials and DFT found. Each semilocal method relaxed those, and any hybrid's or VASP's values are single points. A positive binding is a gain. One that breaks or much stretches a bond of the slab counts as reacted, and is used only where no other was found, or where most clusters react. A cluster is heaped if an atom sits on top of others, or stands over 1.2 Å above one and clearly further from the slab, so an upright one counts. Any other is called flat, and can be tilted, puckered or even three-dimensional. Either may be a saddle. This method missed our own marks against measurements. In r²SCAN+rVV10, dimers' binding on metals had a median error of 47% (0.09 eV; always guessing the measured median gives 34%), too strong in 6 of 14, with the right sign in 10 of 11 changes over 0.1 eV. Lone atoms' binding, nearly all on metals, had a median error of 26% (0.53 eV; always guessing the measured median gives 15%), too strong in 21 of 26, with the right sign in 48 of 62 changes over 0.1 eV. Whether the flat cluster of six is the lower gave the observed wetting in 50 of 59 pairs, and wrongly said 'wets' in 9 and 'does not wet' in 0, while guessing that metals alone are wetted gets 50. No nitride, silica or passivated face was among these. The search can miss a form's lowest cluster, and the slab, its mesh or a sheet's cell can be too small. A search of twice the effort from another seed, on 25 random pairs whose surface mostly stays intact, ended over 0.1 eV lower for 8 of 129 structures and as much higher for 1 (by at most 1.2 eV, or 11% of that one's binding against free atoms). It found 6 forms that the first hadn't, and missed 3. With a denser mesh (and a metal one layer thicker) or a wider sheet, the binding per atom of 12 clusters of four against free atoms moved by at most 0.09 eV (2%). Heaped less flat moved by at most 0.11 eV (10% of its mean size), but for one case whose new search missed the lowest heap, by 2.0 eV."], "members": [{"member": "2 atoms", "note": "Its own record lists doubts.", "r²SCAN+rVV10": 1.67, "PBEsol": 1.59, "rev-vdW-DF2": 1.57}, {"member": "3 atoms", "note": "A reacted structure lies 0.5 eV lower in r²SCAN+rVV10. Its own record lists doubts.", "r²SCAN+rVV10": 1.46, "PBEsol": 1.36, "rev-vdW-DF2": 1.37}, {"member": "4 atoms", "note": "A reacted structure lies 0.9 eV lower in r²SCAN+rVV10. Its own record lists doubts.", "r²SCAN+rVV10": 1.42, "PBEsol": 1.33, "rev-vdW-DF2": 1.32}, {"member": "5 atoms", "note": "Its own record lists doubts.", "r²SCAN+rVV10": 1.36, "PBEsol": 1.3, "rev-vdW-DF2": 1.28}, {"member": "6 atoms", "note": "Its own record lists doubts.", "r²SCAN+rVV10": 1.34, "PBEsol": 1.25, "rev-vdW-DF2": 1.25}], "agreement": {"margin": 0.04, "all methods": {"on_each_member's_sign": {"agree": 5, "disagree": 0}, "on_each_pair's_order": {"agree": 7, "disagree": 0, "too_close_to_tell": 3}}, "PBEsol against r²SCAN+rVV10": {"on_each_member's_sign": {"agree": 5, "disagree": 0}, "on_each_pair's_order": {"agree": 7, "disagree": 0, "too_close_to_tell": 3}, "mean_difference": -0.084, "mean_absolute_difference_as_percent_of_the_mean_size": 5.8, "mean_absolute_difference_in_changes_between_members_as_percent_of_their_mean_size": 11.8}, "rev-vdW-DF2 against r²SCAN+rVV10": {"on_each_member's_sign": {"agree": 5, "disagree": 0}, "on_each_pair's_order": {"agree": 7, "disagree": 0, "too_close_to_tell": 3}, "mean_difference": -0.092, "mean_absolute_difference_as_percent_of_the_mean_size": 6.3, "mean_absolute_difference_in_changes_between_members_as_percent_of_their_mean_size": 6.6}}}, {"quantity": "heaped less flat, for the whole cluster (positive if flat is lower), in eV", "methods_and_checks": ["Slab DFT in our DFT code, on the lowest flat and heaped clusters that a search with learned potentials and DFT found. Each semilocal method relaxed those, and any hybrid's or VASP's values are single points. A positive binding is a gain. One that breaks or much stretches a bond of the slab counts as reacted, and is used only where no other was found, or where most clusters react. A cluster is heaped if an atom sits on top of others, or stands over 1.2 Å above one and clearly further from the slab, so an upright one counts. Any other is called flat, and can be tilted, puckered or even three-dimensional. Either may be a saddle. This method missed our own marks against measurements. In r²SCAN+rVV10, dimers' binding on metals had a median error of 47% (0.09 eV; always guessing the measured median gives 34%), too strong in 6 of 14, with the right sign in 10 of 11 changes over 0.1 eV. Lone atoms' binding, nearly all on metals, had a median error of 26% (0.53 eV; always guessing the measured median gives 15%), too strong in 21 of 26, with the right sign in 48 of 62 changes over 0.1 eV. Whether the flat cluster of six is the lower gave the observed wetting in 50 of 59 pairs, and wrongly said 'wets' in 9 and 'does not wet' in 0, while guessing that metals alone are wetted gets 50. No nitride, silica or passivated face was among these. The search can miss a form's lowest cluster, and the slab, its mesh or a sheet's cell can be too small. A search of twice the effort from another seed, on 25 random pairs whose surface mostly stays intact, ended over 0.1 eV lower for 8 of 129 structures and as much higher for 1 (by at most 1.2 eV, or 11% of that one's binding against free atoms). It found 6 forms that the first hadn't, and missed 3. With a denser mesh (and a metal one layer thicker) or a wider sheet, the binding per atom of 12 clusters of four against free atoms moved by at most 0.09 eV (2%). Heaped less flat moved by at most 0.11 eV (10% of its mean size), but for one case whose new search missed the lowest heap, by 2.0 eV."], "members": [{"member": "4 atoms", "note": "A reacted structure lies 0.9 eV lower in r²SCAN+rVV10. Its own record lists doubts.", "r²SCAN+rVV10": -0.04, "PBEsol": 0.02, "rev-vdW-DF2": -0.08, "HSE06+D3(BJ)": 0.28}, {"member": "5 atoms", "note": "Its own record lists doubts.", "r²SCAN+rVV10": -0.07, "PBEsol": 0.01, "rev-vdW-DF2": -0.08}, {"member": "6 atoms", "note": "Its own record lists doubts.", "r²SCAN+rVV10": 0.0, "PBEsol": 0.21, "rev-vdW-DF2": 0.05, "HSE06+D3(BJ)": 0.05}], "agreement": {"margin": 0.05, "all methods": {"on_each_member's_sign": {"agree": 0, "disagree": 1, "too_close_to_tell": 2}, "on_each_pair's_order": {"agree": 1, "disagree": 1, "too_close_to_tell": 1}}, "PBEsol against r²SCAN+rVV10": {"on_each_member's_sign": {"agree": 0, "disagree": 0, "too_close_to_tell": 3}, "on_each_pair's_order": {"agree": 1, "disagree": 0, "too_close_to_tell": 2}, "mean_difference": 0.117, "mean_absolute_difference_as_percent_of_the_mean_size": null, "mean_absolute_difference_in_changes_between_members_as_percent_of_their_mean_size": null}, "rev-vdW-DF2 against r²SCAN+rVV10": {"on_each_member's_sign": {"agree": 1, "disagree": 0, "too_close_to_tell": 2}, "on_each_pair's_order": {"agree": 1, "disagree": 0, "too_close_to_tell": 2}, "mean_difference": 0.0, "mean_absolute_difference_as_percent_of_the_mean_size": null, "mean_absolute_difference_in_changes_between_members_as_percent_of_their_mean_size": null}, "HSE06+D3(BJ) against r²SCAN+rVV10": {"on_each_member's_sign": {"agree": 0, "disagree": 0, "too_close_to_tell": 2}, "on_each_pair's_order": {"agree": 0, "disagree": 0, "too_close_to_tell": 1}, "mean_difference": 0.185, "mean_absolute_difference_as_percent_of_the_mean_size": null, "mean_absolute_difference_in_changes_between_members_as_percent_of_their_mean_size": null}}}]}